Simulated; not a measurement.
{"formula": "Mg4P6N12Te", "space_group": "I-43m", "property": "effective masses", "method": {"name": "r²SCAN without spin–orbit coupling or phonons, as the bare bands' conductivity masses, averaged over each edge's carriers at 300 K", "program": "The DFT code and BoltzTraP2 26.3.1", "known_error": "In our tests against HSE06 with spin–orbit coupling, r²SCAN's mean masses were 8% off for the electrons of 12 semiconductors and 13% off for the holes of nine, which were mostly too light."}, "notes": ["The distance to the next band is the least at one k-point, among the states within 0.1 eV of the edge.", "Spin–orbit coupling on its heavy atoms can change the masses markedly.", "Spin–orbit coupling splits a degenerate valence top, and in our tests on nine cubic crystals made the holes' density-of-states mass 1.8 times lighter.", "The remaining notes are on the crystal's structure and ground state.", "The gap in r²SCAN is typically 20 to 30% too narrow, by our tests.", "With spin–orbit coupling a gap in r²SCAN is usually too narrow, so it needn't be nearer the real one than the gap without."], "structure": {"cell": {"a": 8.411}, "sites": [["Mg", "8c", 0.1874, 0.1874, 0.1874], ["P", "12d", 0.25, 0.5, 0], ["N", "24g", 0.1451, 0.1451, 0.4256], ["Te", "2a", 0, 0, 0]], "relaxed_in": "r²SCAN", "starting_structure": "a guess, made by putting other elements into another crystal's structure, and relaxing or resizing it with learned potentials"}, "values": {"electron_mass_mₑ": 0.45, "electron_density_of_states_mass_mₑ": 0.45, "effective_density_of_conduction_states_at_300_K_per_cm3": 7.6e+18, "conduction_bottom_at": "Γ", "distance_to_the_next_conduction_band_eV": 0.33, "hole_mass_mₑ": 2.3, "hole_density_of_states_mass_mₑ": 4.6, "effective_density_of_valence_states_at_300_K_per_cm3": 2.5e+20, "valence_top_at": "Γ", "distance_to_the_next_valence_band_eV": 0.0}, "ground_state": {"method": "r²SCAN", "program": "dft", "energy_above_hull_meV_per_atom": 0, "magnetic_order": "none"}, "notes_on_the_results": {"notes": ["Three bands meet at the valence top."]}, "run_times": {"this_property": ["r²SCAN single point with band energies, 2 runs (23 atoms, 32 k-points): 10 s (bands at 2 k-points) and 18 s (bands at 16 k-points) on 4 vCPUs (AMD EPYC).", "r²SCAN single point with band energies, 4 runs (23 atoms, 32 k-points): from 18 s (bands at 86 k-points) to 46 s (bands at 320 k-points) on 16 vCPUs (AMD EPYC), summing to 2.1 min.", "BoltzTraP2, band interpolation and Boltzmann transport (23 atoms, 10 bands, 146 irreducible k-points): 8 s on 4 vCPUs (AMD EPYC).", "Together these used 36 vCPU-minutes."]}}